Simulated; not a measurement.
{"series": "Wet etching by NH₂O⁻, with 3 further water molecules: Ge–GeH₃, with H or GeH₃ on the centre", "what_changes": "the number of GeH₃ groups on the centre", "about": "These values are gathered from the members' own records, and the series may have further members that aren't given here. A pair of members is compared in the methods that have both. The methods disagree on it if two put it in opposite orders, each by more than any stated margin, and it's otherwise too close to tell if one is within that margin. Signs are counted likewise. A percentage is null where the mean size is within the margin. Agreement between methods doesn't show that they're right.", "quantities": [{"quantity": "the free-energy barrier at 25 °C, in kJ/mol, as the largest rise from the separate reactants, their complex or an intermediate", "methods_and_checks": ["Each cluster is a free molecule, whose name gives the bond that breaks after a dash, or as atoms 1 and 2 of its SMILES, and one step's rate isn't a film's etch rate. The functionals' values are def2-TZVPD single points by PySCF 2.15.1, in SMD water unless another continuum is named, on B3LYP-D4's structures, which a learned potential proposed, and with B3LYP-D4's vibrations. Any CCSD(T) is Psi4 1.11's DLPNO, with MP2's correction to the basis limit and ωB97M-V's solvation. The separate reactants are the cluster alone, and the etchant with its waters, each at 1 mol/L but for water, which is pure. Every method's barrier is along the path whose top is the lowest found by ωB97M-V, though it may start from a minimum beside that path, and every method's highest free energy is on that same path, which needn't be the lowest by the other methods. These calculations missed their check against measurements. ωB97M-V's barriers are 13 kJ/mol (17%) off on average for molecules in water, and order 49 of 53 clearly different pairs rightly, but its differences are about as far off as the measured ones are large. Against films' etch rates it's 27 kJ/mol (30%) off for Si, Ge and their compounds, and 44 (54%) too low for metals' oxides. It orders only 24 of 35 clear pairs of films rightly, and wrongly makes nitride faster than silica in dilute HF, and Ge slower than Si in H₂O₂."], "members": [{"member": "GeH₃–GeH₃", "note": "Direct. Its record lists a doubt.", "ωB97M-V": 122.1, "PBE0-D3(BJ)": 125.5, "r²SCAN-D4": 113.7, "LC-ωPBE-D3(BJ)": 134.8, "ωB97M-V in C-PCM": 109.6}, {"member": "GeH₂(GeH₃)–GeH₃", "note": "Direct.", "ωB97M-V": 124.7, "PBE0-D3(BJ)": 128.2, "r²SCAN-D4": 117.4, "LC-ωPBE-D3(BJ)": 136.0, "ωB97M-V in C-PCM": 124.0}, {"member": "GeH(GeH₃)₂–GeH₃", "note": "Direct.", "ωB97M-V": 133.4, "PBE0-D3(BJ)": 134.8, "r²SCAN-D4": 124.5, "LC-ωPBE-D3(BJ)": 144.7, "ωB97M-V in C-PCM": 138.1}, {"member": "Ge(GeH₃)₃–GeH₃", "note": "Direct.", "ωB97M-V": 138.6, "PBE0-D3(BJ)": 140.5, "r²SCAN-D4": 129.3, "LC-ωPBE-D3(BJ)": 150.5, "ωB97M-V in C-PCM": 145.6}], "agreement": {"margin": 4.0, "all methods": {"on_each_member's_sign": {"agree": 4, "disagree": 0}, "on_each_pair's_order": {"agree": 5, "disagree": 0, "too_close_to_tell": 1}}, "PBE0-D3(BJ) against ωB97M-V": {"on_each_member's_sign": {"agree": 4, "disagree": 0}, "on_each_pair's_order": {"agree": 5, "disagree": 0, "too_close_to_tell": 1}, "mean_difference": 2.55, "mean_absolute_difference_as_percent_of_the_mean_size": 2.0, "mean_absolute_difference_in_changes_between_members_as_percent_of_their_mean_size": 13.4}, "r²SCAN-D4 against ωB97M-V": {"on_each_member's_sign": {"agree": 4, "disagree": 0}, "on_each_pair's_order": {"agree": 5, "disagree": 0, "too_close_to_tell": 1}, "mean_difference": -8.47, "mean_absolute_difference_as_percent_of_the_mean_size": 6.5, "mean_absolute_difference_in_changes_between_members_as_percent_of_their_mean_size": 11.2}, "LC-ωPBE-D3(BJ) against ωB97M-V": {"on_each_member's_sign": {"agree": 4, "disagree": 0}, "on_each_pair's_order": {"agree": 5, "disagree": 0, "too_close_to_tell": 1}, "mean_difference": 11.8, "mean_absolute_difference_as_percent_of_the_mean_size": 9.1, "mean_absolute_difference_in_changes_between_members_as_percent_of_their_mean_size": 8.2}, "ωB97M-V in C-PCM against ωB97M-V": {"on_each_member's_sign": {"agree": 4, "disagree": 0}, "on_each_pair's_order": {"agree": 5, "disagree": 0, "too_close_to_tell": 1}, "mean_difference": -0.375, "mean_absolute_difference_as_percent_of_the_mean_size": 4.8, "mean_absolute_difference_in_changes_between_members_as_percent_of_their_mean_size": 109.8}}}, {"quantity": "the path's highest free energy above the separate reactants at 25 °C, in kJ/mol", "methods_and_checks": ["Each cluster is a free molecule, whose name gives the bond that breaks after a dash, or as atoms 1 and 2 of its SMILES, and one step's rate isn't a film's etch rate. The functionals' values are def2-TZVPD single points by PySCF 2.15.1, in SMD water unless another continuum is named, on B3LYP-D4's structures, which a learned potential proposed, and with B3LYP-D4's vibrations. Any CCSD(T) is Psi4 1.11's DLPNO, with MP2's correction to the basis limit and ωB97M-V's solvation. The separate reactants are the cluster alone, and the etchant with its waters, each at 1 mol/L but for water, which is pure. Every method's barrier is along the path whose top is the lowest found by ωB97M-V, though it may start from a minimum beside that path, and every method's highest free energy is on that same path, which needn't be the lowest by the other methods. These calculations missed their check against measurements. ωB97M-V's barriers are 13 kJ/mol (17%) off on average for molecules in water, and order 49 of 53 clearly different pairs rightly, but its differences are about as far off as the measured ones are large. Against films' etch rates it's 27 kJ/mol (30%) off for Si, Ge and their compounds, and 44 (54%) too low for metals' oxides. It orders only 24 of 35 clear pairs of films rightly, and wrongly makes nitride faster than silica in dilute HF, and Ge slower than Si in H₂O₂."], "members": [{"member": "GeH₃–GeH₃", "ωB97M-V": 122.1, "PBE0-D3(BJ)": 125.5, "r²SCAN-D4": 113.7, "LC-ωPBE-D3(BJ)": 134.8, "ωB97M-V in C-PCM": 109.6}, {"member": "GeH₂(GeH₃)–GeH₃", "ωB97M-V": 124.7, "PBE0-D3(BJ)": 128.2, "r²SCAN-D4": 117.4, "LC-ωPBE-D3(BJ)": 136.0, "ωB97M-V in C-PCM": 124.0}, {"member": "GeH(GeH₃)₂–GeH₃", "ωB97M-V": 133.4, "PBE0-D3(BJ)": 134.8, "r²SCAN-D4": 124.5, "LC-ωPBE-D3(BJ)": 144.7, "ωB97M-V in C-PCM": 138.1}, {"member": "Ge(GeH₃)₃–GeH₃", "ωB97M-V": 138.6, "PBE0-D3(BJ)": 140.5, "r²SCAN-D4": 129.3, "LC-ωPBE-D3(BJ)": 150.5, "ωB97M-V in C-PCM": 145.6}], "agreement": {"margin": 4.0, "all methods": {"on_each_member's_sign": {"agree": 4, "disagree": 0}, "on_each_pair's_order": {"agree": 5, "disagree": 0, "too_close_to_tell": 1}}, "PBE0-D3(BJ) against ωB97M-V": {"on_each_member's_sign": {"agree": 4, "disagree": 0}, "on_each_pair's_order": {"agree": 5, "disagree": 0, "too_close_to_tell": 1}, "mean_difference": 2.55, "mean_absolute_difference_as_percent_of_the_mean_size": 2.0, "mean_absolute_difference_in_changes_between_members_as_percent_of_their_mean_size": 13.4}, "r²SCAN-D4 against ωB97M-V": {"on_each_member's_sign": {"agree": 4, "disagree": 0}, "on_each_pair's_order": {"agree": 5, "disagree": 0, "too_close_to_tell": 1}, "mean_difference": -8.47, "mean_absolute_difference_as_percent_of_the_mean_size": 6.5, "mean_absolute_difference_in_changes_between_members_as_percent_of_their_mean_size": 11.2}, "LC-ωPBE-D3(BJ) against ωB97M-V": {"on_each_member's_sign": {"agree": 4, "disagree": 0}, "on_each_pair's_order": {"agree": 5, "disagree": 0, "too_close_to_tell": 1}, "mean_difference": 11.8, "mean_absolute_difference_as_percent_of_the_mean_size": 9.1, "mean_absolute_difference_in_changes_between_members_as_percent_of_their_mean_size": 8.2}, "ωB97M-V in C-PCM against ωB97M-V": {"on_each_member's_sign": {"agree": 4, "disagree": 0}, "on_each_pair's_order": {"agree": 5, "disagree": 0, "too_close_to_tell": 1}, "mean_difference": -0.375, "mean_absolute_difference_as_percent_of_the_mean_size": 4.8, "mean_absolute_difference_in_changes_between_members_as_percent_of_their_mean_size": 109.8}}}]}